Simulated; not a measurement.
{"series": "Core-level shifts of the host's atoms around native defects in rutile TiO₂", "what_changes": "the defect, its site and its charge", "about": "These values are gathered from the members' own records, and the series may have further members that aren't given here. A pair of members is compared in the methods that have both. The methods disagree on it if two put it in opposite orders, each by more than any stated margin, and it's otherwise too close to tell if one is within that margin. Signs are counted likewise. A percentage is null where the mean size is within the margin. Agreement between methods doesn't show that they're right.", "quantities": [{"quantity": "the Ti 2p shift of the defect's own Ti, or else of the one whose bonds it changes most, or if our count of bonds finds none, of the one within 5.5 Å that has the largest initial-state shift, against its own site in the perfect crystal (or, if it's on none, the mean of the sites), in eV", "methods_and_checks": ["Each is a ΔSCF shift in VASP, with a whole core hole, on r²SCAN's structure in a cell of 144 sites, and is positive for a higher binding energy. A small v is a vacancy. This method missed its lab check: r²SCAN's shifts of hosts' atoms were a mean 56% off those measured for the same bonds at surfaces, at interfaces and in films, mostly too large at charged defects and too small at neutral ones, and its shifts of guests were 89% off. That of Si–H in silicon had the wrong sign, and no metal's line was checked."], "members": [{"member": "v_O(+2)", "note": "The Ti is on or near a site of its own, 2.3 Å from the nearest part of the defect, and has 5 O at 1.78 to 1.93 Å.", "r²SCAN": -0.3, "HSE06": -0.36, "PBEsol": -0.28}, {"member": "v_O–v_Ti(-2)", "note": "The Ti is on or near a site of its own, 2.2 Å from the nearest part of the defect, and has 5 O at 1.79 to 2.01 Å.", "r²SCAN": -0.35, "HSE06": -0.44, "PBEsol": -0.31}, {"member": "v_Ti(-4)", "note": "The Ti is on or near a site of its own, 2.8 Å from the nearest part of the defect, and has 6 O at 1.81 to 2.10 Å. It was chosen for its initial-state shift.", "r²SCAN": -0.48, "HSE06": -0.6, "PBEsol": -0.42}], "agreement": {"margin": 0.1, "all methods": {"on_each_member's_sign": {"agree": 3, "disagree": 0}, "on_each_pair's_order": {"agree": 2, "disagree": 0, "too_close_to_tell": 1}}, "HSE06 against r²SCAN": {"on_each_member's_sign": {"agree": 3, "disagree": 0}, "on_each_pair's_order": {"agree": 2, "disagree": 0, "too_close_to_tell": 1}, "mean_difference": -0.09, "mean_absolute_difference_as_percent_of_the_mean_size": 23.9, "mean_absolute_difference_in_changes_between_members_as_percent_of_their_mean_size": 33.3}, "PBEsol against r²SCAN": {"on_each_member's_sign": {"agree": 3, "disagree": 0}, "on_each_pair's_order": {"agree": 2, "disagree": 0, "too_close_to_tell": 1}, "mean_difference": 0.04, "mean_absolute_difference_as_percent_of_the_mean_size": 10.6, "mean_absolute_difference_in_changes_between_members_as_percent_of_their_mean_size": 22.2}}}, {"quantity": "the O 1s shift of any O that is bonded to H, or else of the defect's own O, or else of the one whose bonds it changes most, or if our count of bonds finds none, of the one within 5.5 Å that has the largest initial-state shift, against its own site in the perfect crystal (or, if it's on none, the mean of the sites), in eV", "methods_and_checks": ["Each is a ΔSCF shift in VASP, with a whole core hole, on r²SCAN's structure in a cell of 144 sites, and is positive for a higher binding energy. A small v is a vacancy. This method missed its lab check: r²SCAN's shifts of hosts' atoms were a mean 56% off those measured for the same bonds at surfaces, at interfaces and in films, mostly too large at charged defects and too small at neutral ones, and its shifts of guests were 89% off. That of Si–H in silicon had the wrong sign, and no metal's line was checked."], "members": [{"member": "v_O(+2)", "note": "The O is on or near a site of its own, 4.0 Å from the nearest part of the defect, and has 3 Ti at 1.78 to 1.98 Å. It was chosen for its initial-state shift.", "r²SCAN": 0.63, "HSE06": 0.66, "PBEsol": 0.58}, {"member": "v_O–v_Ti(-2)", "note": "The O is on or near a site of its own, 2.0 Å from the nearest part of the defect, and has 2 Ti at 1.82 Å. Another O shifts the other way, by +0.58 eV in r²SCAN.", "r²SCAN": -0.26, "HSE06": -0.3, "PBEsol": -0.21}, {"member": "v_Ti(-4)", "note": "The O is on or near a site of its own, 2.1 Å from the nearest part of the defect, and has 2 Ti at 1.82 Å.", "r²SCAN": -0.2, "HSE06": -0.24, "PBEsol": -0.14}], "agreement": {"margin": 0.1, "all methods": {"on_each_member's_sign": {"agree": 3, "disagree": 0}, "on_each_pair's_order": {"agree": 2, "disagree": 0, "too_close_to_tell": 1}}, "HSE06 against r²SCAN": {"on_each_member's_sign": {"agree": 3, "disagree": 0}, "on_each_pair's_order": {"agree": 2, "disagree": 0, "too_close_to_tell": 1}, "mean_difference": -0.0167, "mean_absolute_difference_as_percent_of_the_mean_size": 10.1, "mean_absolute_difference_in_changes_between_members_as_percent_of_their_mean_size": 7.9}, "PBEsol against r²SCAN": {"on_each_member's_sign": {"agree": 3, "disagree": 0}, "on_each_pair's_order": {"agree": 2, "disagree": 0, "too_close_to_tell": 1}, "mean_difference": 0.02, "mean_absolute_difference_as_percent_of_the_mean_size": 14.7, "mean_absolute_difference_in_changes_between_members_as_percent_of_their_mean_size": 12.4}}}]}